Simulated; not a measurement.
{"series": "Local modes of C_Si–Sb_Si in silicon, by charge", "what_changes": "the charge", "about": "These values are gathered from the members' own records, and the series may have further members that aren't given here. A pair of members is compared in the methods that have both. The methods disagree on it if two put it in opposite orders, each by more than any stated margin, and it's otherwise too close to tell if one is within that margin. Signs are counted likewise. A percentage is null where the mean size is within the margin. Agreement between methods doesn't show that they're right.", "quantities": [{"quantity": "the harmonic wavenumber of the highest local vibrational mode of the defect's light atoms and their neighbours, in cm⁻¹", "methods_and_checks": ["Plane-wave PAW DFT in VASP, by finite displacements, in cells of 64 to 224 sites. Each method relaxes the defect itself, on one fixed lattice. A mode counts as local only outside the host's phonon bands, so a defect with none may still vibrate faster than one whose mode lies in a gap between them. Another method's value is for the mode that is highest in r²SCAN, though it may not be that method's own highest. It's r²SCAN's value times their ratio, which may be from a smaller cell or fewer k-points. A small v is a vacancy. For modes of heavier atoms, r²SCAN passed a check against 45 measured lines in semiconductors, with none in an oxide. It found no mode for one. Its harmonic values of the rest were 2.0% off on average and 9% at worst, and its changes between defects in one host were 8% off, with the right sign in 269 of the 270 that were over 3%. HSE06 was about 2% off, and PBEsol and RPBE 3 to 4% too low."], "members": [{"member": "-1", "note": "In r²SCAN it lies 49% above the host's phonon bands. The light atom with the largest share is C (81%), which is nearest to Si at 1.88 Å and Si at 1.88 Å.", "r²SCAN": 776.0, "HSE06": 793.0, "PBEsol": 747.0, "RPBE": 753.0}, {"member": "0", "note": "In r²SCAN it lies 31% above the host's phonon bands. The light atom with the largest share is C (80%), which is nearest to Si at 1.94 Å and Si at 1.94 Å.", "r²SCAN": 682.0, "HSE06": 692.0, "RPBE": 657.0}], "agreement": {"margin": 10.0, "all methods": {"on_each_member's_sign": {"agree": 2, "disagree": 0}, "on_each_pair's_order": {"agree": 1, "disagree": 0}}, "HSE06 against r²SCAN": {"on_each_member's_sign": {"agree": 2, "disagree": 0}, "on_each_pair's_order": {"agree": 1, "disagree": 0}, "mean_difference": 13.5, "mean_absolute_difference_as_percent_of_the_mean_size": 1.9, "mean_absolute_difference_in_changes_between_members_as_percent_of_their_mean_size": 7.4}, "RPBE against r²SCAN": {"on_each_member's_sign": {"agree": 2, "disagree": 0}, "on_each_pair's_order": {"agree": 1, "disagree": 0}, "mean_difference": -24.0, "mean_absolute_difference_as_percent_of_the_mean_size": 3.3, "mean_absolute_difference_in_changes_between_members_as_percent_of_their_mean_size": 2.1}}}]}